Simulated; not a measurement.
{"property": "nucleation of a metal on a surface: a small cluster, flat against heaped", "metal": "Sb", "atoms": 2, "substrate": "TiN(111), with a full layer of NH in the places of the next N", "series": ["Sb clusters on TiN(111), with a full layer of NH in the places of the next N, by the number of atoms", "Clusters of 2 atoms on TiN(111), with a full layer of NH in the places of the next N, by the metal", "Clusters of 2 Sb atoms, by the substrate"], "slab": "The slab was cut from the bulk crystal, with 7 atomic layers, of which 4 are Ti. The lowest 3 are held at the bulk's places. A held layer of O covers its back. Its cell has 120 atoms. The full, ordered layer is an idealised ending.", "method": "Plane-wave PAW DFT, with a dipole correction, a 3×3 k-mesh and 0.15 eV of Gaussian smearing, from which the energies are extrapolated to none. r²SCAN+rVV10 (cutoff 570 eV) chose the structures. RPBE (510 eV) and PBEsol (510 eV) relaxed those again wherever they give a value, with no wider search. All are on r²SCAN+rVV10's lattice. In the DFT code each final energy had a search for lower electronic states with collinear spins, which doesn't try every magnetic order. There is no spin–orbit, zero-point or thermal term, and no vibrations were calculated. The free atom is in each method's lowest state, which needn't be the real atom's.", "search": "The learned potentials PET-MAD-S v1.6.0 and PET-OMat-S v1.0.0 (with D3) and a third one relaxed 406 random, grown and altered starts, some of them as deep as the lone adatom, and any that split or came within 4.3 Å of its periodic image was dropped. r²SCAN+rVV10 at 450 eV on a 2×2 k-mesh shifted off Γ began to relax 16 of their low structures, and went on with 4, of which 2 had the full settings. A potential also chose some of the relaxations' steps, but every structure here ends on DFT's own forces (at most 0.06 eV/Å, or 0.08 in the other relaxed methods). RPBE's values for the lone adatom are from another structure, which another search had chosen, and which is 0.05 eV lower in that method. The lone adatom was relaxed from a structure that another search had found.", "definitions": "A cluster is heaped if an atom sits on top of others, or stands over 1.2 Å above one and clearly further from the slab, so an upright one counts. Any other is called flat, and can be tilted, puckered or even three-dimensional. Either may be a saddle. One under which a bond of the slab has parted counts apart, as reacted. Reactions, alloying and defects weren't searched for. But for their difference, the energies are of the lower of flat and heaped, and a positive binding is a gain.", "known_errors": "This method missed our own marks against measurements. In r²SCAN+rVV10, dimers' binding on metals had a median error of 47% (0.09 eV; always guessing the measured median gives 34%), too strong in 6 of 14, with the right sign in 10 of 11 changes over 0.1 eV. Lone atoms' binding, nearly all on metals, had a median error of 26% (0.53 eV; always guessing the measured median gives 15%), too strong in 21 of 26, with the right sign in 48 of 62 changes over 0.1 eV. Whether the flat cluster of six is the lower gave the observed wetting in 50 of 59 pairs, and wrongly said 'wets' in 9 and 'does not wet' in 0, while guessing that metals alone are wetted gets 50. No nitride, silica or passivated face was among these. A search of twice the effort from another seed, on 25 random pairs of this sort, ended over 0.1 eV lower for 8 of 129 structures and as much higher for 1 (by at most 1.2 eV, or 11% of that one's binding against free atoms). It found 6 forms that the first hadn't, and missed 3. With a denser mesh (and a metal one layer thicker) or a wider sheet, the binding per atom of 12 clusters of four against free atoms moved by at most 0.09 eV (2%). Heaped less flat moved by at most 0.11 eV (10% of its mean size), but for one case whose new search missed the lowest heap, by 2.0 eV.", "doubts": ["Some of these results are doubtful; see the notes after them."], "energies_eV": {"binding per atom, against lone adatoms": {"r²SCAN+rVV10": 1.18, "RPBE": 1.35, "PBEsol": 0.78}, "binding of the last atom, against a lone adatom": {"r²SCAN+rVV10": 2.35, "RPBE": 2.69, "PBEsol": 1.57}, "binding per atom, against free atoms": {"r²SCAN+rVV10": 1.72, "RPBE": 1.49, "PBEsol": 1.95}}, "agreement_on_the_sign": {"binding per atom, against lone adatoms": "all 3 methods agree"}, "forms_not_found": {"heaped": "Of the heaped structures that r²SCAN+rVV10 followed, 4 became flat."}, "structures_in_r²SCAN+rVV10": {"surface_cell_ang": [[10.35, 0.0], [-5.17, 8.96]], "flat": {"shape": "a line", "raised_atoms": 0, "distances_between_neighbours_ang": [2.52], "each_atom's_nearest_in_the_slab_ang": ["H 2.91, H 2.98, H 3.13", "H 2.76, H 3.11"], "heights_over_the_clean_slab's_highest_atom_but_H_ang": [3.49, 3.54], "largest_move_of_a_slab_atom_but_H_ang": 0.02, "bader_charge_e": -0.23, "atoms'_Hirshfeld_moments_muB": [0.1, 0.1], "moment_of_the_cell_muB": 0.3, "work_function_eV": 3.83, "binding_within_the_cluster_lifted_off_and_frozen_eV": 2.81, "binding_of_that_frozen_cluster_to_the_slab_eV": 0.64, "distance_to_its_periodic_image_ang": 7.8, "atoms_from_its_middle_ang": ["Sb -1.25 -0.11 -0.02", "Sb 1.25 0.11 0.02"], "nearest_slab_atoms_ang": ["H 2.32 -0.27 -2.50", "H -2.78 -0.28 -2.50", "H -0.20 1.16 -2.51", "H -0.21 -1.70 -2.50"]}}, "lone_adatom": {"binding_against_the_free_atom_eV": {"r²SCAN+rVV10": 0.55, "RPBE": 0.14, "PBEsol": 1.16}, "in_r²SCAN+rVV10": {"each_atom's_nearest_in_the_slab_ang": ["N 2.13, N 2.13"], "heights_over_the_clean_slab's_highest_atom_but_H_ang": [1.81], "largest_move_of_a_slab_atom_but_H_ang": 0.25, "bader_charge_e": 0.67, "atoms'_Hirshfeld_moments_muB": [0.0], "moment_of_the_cell_muB": 0.0, "work_function_eV": 3.12}}, "free_atom's_unpaired_electrons": {"r²SCAN+rVV10": 3.0, "RPBE": 3.0, "PBEsol": 3.0}, "clean_slab_in_r²SCAN+rVV10": {"work_function_eV": 2.51}, "notes_on_the_results": {"doubts": ["The lone adatom is only metastable. A separate search found one that stretches or opens a bond of the surface, and is more strongly bound by 0.83 eV in r²SCAN+rVV10 (60% of its binding) and 0.62 eV in RPBE (81% of its binding)."]}, "run_times": ["relaxations with a learned potential, and not DFT, 5 runs (121 to 122 atoms): 1 to 8 s each on one shared H100.", "search for a cluster's structures on the learned potential PET-MAD-S v1.6.0, 2 runs (121 to 122 atoms): 241 to 759 s each on 8 vCPUs (AMD EPYC).", "search for a cluster's structures on the learned potential PET-OMat-S v1.0.0, 2 runs (121 to 122 atoms): 171 to 564 s each on 8 vCPUs (AMD EPYC, Intel Xeon).", "r²SCAN+rVV10 points of a first look at a cluster, in the DFT code, 5 runs (121 to 122 atoms): 88 to 170 s each on 8 vCPUs (AMD EPYC 9755, Intel Xeon).", "r²SCAN+rVV10 points of a first look at a cluster (first steps chosen on PET-MAD-S v1.6.0, corrected to them), in the DFT code, 6 runs (121 to 122 atoms): 118 to 277 s each on 8 vCPUs (AMD EPYC 9755, Intel Xeon).", "r²SCAN+rVV10 points of a first look at a cluster (first steps chosen on PET-OMat-S v1.0.0, corrected to them), in the DFT code, 8 runs (121 to 122 atoms): 107 to 290 s each on 8 vCPUs (AMD EPYC 9755, Intel Xeon).", "r²SCAN+rVV10 points that relax a cluster (first steps chosen on PET-OMat-S v1.0.0, corrected to them), in the DFT code, 4 runs (122 atoms): 125 to 259 s each on 8 vCPUs (AMD EPYC 9755, Intel Xeon).", "r²SCAN+rVV10 points that relax a cluster, with the search for lower states (first steps chosen on PET-OMat-S v1.0.0, corrected to them), in the DFT code, 3 runs (121 to 122 atoms): 653 to 1,959 s each on 32 vCPUs (AMD EPYC, Intel Xeon).", "search for a cluster's structures at the lone adatom's depth, on the learned potential PET-MAD-S v1.6.0 (122 atoms): 158 s on 16 vCPUs (AMD EPYC).", "search for a cluster's structures at the lone adatom's depth, on the learned potential PET-OMat-S v1.0.0 (122 atoms): 126 s on 16 vCPUs (AMD EPYC).", "r²SCAN+rVV10 points of a first look at a cluster (first steps chosen on PET-MAD-S v1.6.0, corrected to them), in the DFT code, 2 runs (122 atoms): 21 to 30 s each on one H100.", "r²SCAN+rVV10 points of a first look at a cluster (first steps chosen on PET-OMat-S v1.0.0, corrected to them), in the DFT code, 3 runs (122 atoms): 18 to 23 s each on one H100.", "RPBE points that relax a cluster, with the search for lower states (first steps chosen on PET-OMat-S v1.0.0, corrected to them), in the DFT code, 2 runs (121 to 122 atoms): 772 to 1,776 s each on 32 vCPUs (AMD EPYC, Intel Xeon).", "PBEsol points that relax a cluster, with the search for lower states (first steps chosen on PET-OMat-S v1.0.0, corrected to them), in the DFT code, 2 runs (121 to 122 atoms): 477 to 660 s each on 32 vCPUs (Intel Xeon).", "r²SCAN+rVV10 single points of a cluster lifted off its slab, with the search for lower states, in the DFT code (2 atoms): 56 s on 8 vCPUs (AMD EPYC 9755).", "r²SCAN+rVV10 relaxation of a clean slab (120 atoms): 692 s on 16 vCPUs (AMD EPYC).", "test of whether clusters break a slab's bonds, on the learned potential PET-MAD-S v1.6.0 (124 atoms): 95 s on 4 vCPUs (Intel Xeon).", "test of whether clusters break a slab's bonds, on the learned potential PET-OMat-S v1.0.0 (124 atoms): 93 s on 4 vCPUs (Intel Xeon).", "drawing of a cluster's random starts, 14 runs (121 to 126 atoms): 2 to 5 s each on 4 vCPUs (AMD EPYC, Intel Xeon).", "r²SCAN+rVV10 points that relax a cluster, in the DFT code, 2 runs (121 atoms): 192 to 289 s each on 8 vCPUs (AMD EPYC 9755).", "r²SCAN+rVV10 points that relax a cluster, with the search for lower states (first steps chosen on PET-MAD-S v1.6.0, corrected to them), in the DFT code, 2 runs (121 atoms): 891 to 2,421 s each on 32 vCPUs (AMD EPYC, AMD EPYC 9755).", "RPBE relaxation of a clean slab, 2 runs (120 atoms): 38 to 334 s each on 16 vCPUs (AMD EPYC).", "RPBE points that relax a cluster, with the search for lower states (first steps chosen on PET-MAD-S v1.6.0, corrected to them), in the DFT code (121 atoms): 1,359 s on 32 vCPUs (Intel Xeon).", "PBEsol relaxation of a clean slab, 2 runs (120 atoms): 32 to 488 s each on 16 vCPUs (AMD EPYC).", "PBEsol points that relax a cluster, with the search for lower states (first steps chosen on PET-MAD-S v1.6.0, corrected to them), in the DFT code (121 atoms): 362 s on 32 vCPUs (Intel Xeon).", "r²SCAN+rVV10 points of a first look at a cluster, in the DFT code, 2 runs (121 atoms): 292 to 419 s each on 16 vCPUs (AMD EPYC, Intel Xeon).", "r²SCAN+rVV10 points of a first look at a cluster (first steps chosen on PET-MAD-S v1.6.0, corrected to them), in the DFT code, 4 runs (121 atoms): 198 to 675 s each on 16 vCPUs (AMD EPYC, Intel Xeon).", "r²SCAN+rVV10 points of a first look at a cluster (first steps chosen on PET-OMat-S v1.0.0, corrected to them), in the DFT code, 2 runs (121 atoms): 166 to 236 s each on 16 vCPUs (AMD EPYC).", "r²SCAN+rVV10 points that relax a cluster (first steps chosen on PET-OMat-S v1.0.0, corrected to them), in the DFT code (121 atoms): 399 s on 16 vCPUs (AMD EPYC).", "r²SCAN+rVV10 points that relax a cluster (first steps chosen on PET-MAD-S v1.6.0, corrected to them), in the DFT code (121 atoms): 86 s on 16 vCPUs (AMD EPYC).", "r²SCAN+rVV10 points that relax a cluster, with the search for lower states, in the DFT code (121 atoms): 740 s on 32 vCPUs (Intel Xeon).", "r²SCAN+rVV10 points that relax a cluster, with the search for lower states, in the DFT code (121 atoms): 43 s on one H100.", "RPBE points that relax a cluster, with the search for lower states, in the DFT code (121 atoms): 30 s on one H100.", "PBEsol points that relax a cluster, with the search for lower states, in the DFT code (121 atoms): 41 s on one H100.", "r²SCAN+rVV10 single point of a clean slab, with the search for lower states, in the DFT code (120 atoms): 628 s on 16 vCPUs (AMD EPYC).", "r²SCAN+rVV10 states of a free atom in the DFT code (1 atoms): 58 s on 8 vCPUs (AMD EPYC).", "RPBE single point of a clean slab, with the search for lower states, in the DFT code (120 atoms): 284 s on 16 vCPUs (AMD EPYC).", "RPBE states of a free atom in the DFT code (1 atoms): 24 s on 8 vCPUs (Intel Xeon).", "PBEsol single point of a clean slab, with the search for lower states, in the DFT code (120 atoms): 279 s on 16 vCPUs (AMD EPYC).", "PBEsol states of a free atom in the DFT code (1 atoms): 46 s on 8 vCPUs (Intel Xeon)."]}